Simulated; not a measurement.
{"material": "I-42d MgGeAs₂(001) on Pnma SrHfO₃(010)", "family": "junctions of semiconductors and insulators", "design": {"substrate": "SrHfO3", "film": "MgGeAs2", "fit": 1}, "method": "One abrupt interface between two stoichiometric slabs in vacuum, at 0 K, with the film strained to the substrate. Indices are on the axes of each space group's standard setting. Each crystal was relaxed beforehand in r²SCAN+rVV10 in VASP. The learned potential PET-MAD ranked its faces and endings, and with D3 chose the arrangement, and but for magnetic metals and some other magnets set the film's thinning and inner displacements and each slab's far face, which DFT holds as they are. r²SCAN+rVV10 in our DFT code (PAW, 480 eV, dipole correction) relaxed up to 6 Å on each side of the interface, and the same atoms of each slab alone, for up to three pairs of endings. The values are those of the pair with the highest work of separation less the cost of its two cuts, which is the potential's less what the bare slabs gain in DFT. Band edges are those of the unstrained bulk crystals in HSE06, plus any spin–orbit shift from r²SCAN in VASP, lined up by the atoms' potentials in each slab's middle, and followed to the interface along any field there.", "check_against_measurements": {"summary": "The valence offsets were compared with published measurements on 103 pairs, whatever face was measured, and the conduction offsets on 40, many of them derived from measured gaps. They were 0.91 and 0.93 eV off (root mean square). Half of the valence offsets were within 0.38 eV, but 19 missed by over 1 eV, and the worst by 3.9 eV. Sorted afterwards, those with a face that is said to be made neutral by a partly filled plane, or with a warning of a field, did no better than predicting no change, and those with a gap of over 6 eV were about 1.2 eV off. The work and the dipole are unchecked. About a fifth of the library was added after this comparison: most of its magnets, ordered alloys and semimetals, every crystal of over 24 atoms, and those with Pr, Nd or a noble gas.", "properties": {"valence offset": {"bar": "missed, with a mean error in a change of 0.92 eV, against a bar of 0.35 and 1.76 for predicting no change", "least_change_taken_as_resolved": "0.95 eV"}, "conduction offset": {"bar": "missed, with a mean error in a change of 0.70 eV, against a bar of 0.35 and 1.42 for predicting no change", "least_change_taken_as_resolved": "0.95 eV"}}}, "known_limit": "Our DFT code often warns that a k-mesh, which is shifted off Γ, lacks the crystal's symmetry. For 107 bulk crystals with that warning, the HSE06 gaps were within 0.1 eV of VASP's. Its effect on the slabs is untested.", "warnings": ["Nothing tests how far the two crystals would react in time, or whether this interface could be grown. Other faces, endings or oxygen contents can give very different values."], "caution": "Some of these results are doubtful; see the notes after them.", "substrate": {"formula": "SrHfO3", "space_group": "Pnma", "lattice_lengths_A": [5.779, 8.146, 5.761], "face": "(010)", "cells_in_the_ending": 1, "outer_planes_before_relaxing": "Hf₂O₂, O₂ at 0.6 Å, Sr₂O₂ at 2.3 Å", "on_the_relaxed_bare_face": "each element's outermost atom lies at a depth of 0.0 Å for O, 0.3 Å for Hf and 2.1 Å for Sr", "hse06_gap_eV": 5.74, "r2scan_rvv10_gap_without_spin_orbit_coupling_eV": 4.77, "spin_orbit_coupling_included": true, "bare_ionisation_energy_eV": 6.8, "bare_electron_affinity_eV": 1.06}, "film": {"formula": "MgGeAs2", "space_group": "I-42d", "lattice_lengths_A": [5.944, 5.944, 11.071], "face": "(001)", "cells_in_the_ending": 1, "outer_planes_before_relaxing": "As, MgGe at 1.4 Å, As₂ at 2.8 Å (the cut goes through a plane of As₂, and leaves it partly filled, with As)", "on_the_relaxed_bare_face": "each element's outermost atom lies at a depth of 0.0 Å for As, 0.7 Å for Mg and 1.0 Å for Ge", "note": "The lattice lengths are the unstrained crystal's, and the bare levels the strained film's.", "hse06_gap_eV": 1.51, "r2scan_rvv10_gap_without_spin_orbit_coupling_eV": 1.25, "spin_orbit_coupling_included": true, "bare_ionisation_energy_eV": 4.7, "bare_electron_affinity_eV": 3.19}, "fit": "1 cell of MgGeAs₂(001) on 1 of SrHfO₃(010), with [100] along [001], in 33.3 Å² and 82 atoms; the film is strained by −2.8% and −3.1% in the plane and +3.9% along its normal", "values": {"valence_offset_eV": 2.98, "conduction_offset_eV": -1.25, "work_of_separation_J_per_m2": 1.22, "shortest_distance_across_A": 1.99, "interface_dipole_eV": 0.87, "alignment": "straddling (type I), with the lower conduction edge in MgGeAs₂ and the higher valence edge in MgGeAs₂"}, "standard_errors": {}, "definitions": {"valence_offset_eV": "The film's valence edge less the substrate's.", "conduction_offset_eV": "The film's conduction edge less the substrate's.", "work_of_separation_J_per_m2": "The energy to part the interface into two relaxed slabs, with the film still strained.", "shortest_distance_across_A": "The shortest distance between an atom of the substrate and one of the film.", "interface_dipole_eV": "How far joining raises the film's levels against the substrate's, from where a common vacuum level puts them."}, "search": ["the learned potential PET-MAD, with D3's dispersion, relaxed 32 placings of 2 pairs of endings, and has a work of separation of 1.17 J/m² for this one", "SrHfO₃ ends, before relaxing and in one cell of its face, in Hf₂O₂, O₂ at 0.6 Å, Sr₂O₂ at 2.3 Å", "MgGeAs₂ ends, before relaxing and in one cell of its face, in As, MgGe at 1.4 Å, As₂ at 2.8 Å (the cut goes through a plane of As₂, and leaves it partly filled, with As)"], "other_endings": ["in the same DFT with SrHfO₃ ending in Sr₂O₂, Hf₂O₂ at 1.9 Å, O₂ at 2.3 Å, which ranks 0.05 J/m² behind: valence offset +3.85 eV, conduction offset −0.38 eV, dipole +3.28 eV and work of separation 1.17 J/m², with a bare ionisation energy of 5.27 eV for SrHfO₃ and As–O nearest across (its joined cell's furthest atom, of As, moved 0.84 Å; less sure, for a rearranged bare slab and the start of a reaction or of mixing)"], "bonding": "shortest distance across 1.99 Å (Mg–O, the film's atom first); contacts within 1.17 times their covalent radii and 0.7 Å of both atoms' shortest: Mg–O 3.0 per nm² at 1.99 Å, As–Hf 3.0 per nm² at 2.78 Å", "structure": {"cell_A": [[5.761, 0.0, 0.0], [0.0, 5.779, 0.0], [0.0, 0.0, 56.0]], "symbols": "Sr Sr O O O O Hf Hf O O Sr Sr O O O O Hf Hf O O Sr Sr O O O O Hf Hf O O Sr Sr O O O O Hf Hf O O Sr Sr O O O O Hf Hf O O As Mg Ge As As Mg Ge As As Mg Ge As As Mg Ge As As Mg Ge As As Mg Ge As As Mg Ge As As Mg Ge As", "substrate_atoms": 50, "positions_from_the_learned_potential_A": [[3.0, 0.22, 6.77], [5.65, 3.11, 6.78], [3.24, 2.73, 6.63], [5.4, 5.62, 6.63], [1.18, 1.71, 8.4], [1.71, 4.6, 8.4], [0.01, 0.02, 8.63], [2.87, 2.91, 8.63], [4.58, 4.08, 8.92], [4.07, 1.19, 8.92], [2.9, 5.63, 10.73], [5.74, 2.74, 10.73], [2.5, 2.99, 10.71], [0.39, 0.1, 10.71], [4.14, 1.26, 12.45], [4.5, 4.15, 12.45], [2.88, 2.89, 12.74], [0.0, 0.0, 12.74], [1.62, 4.52, 13.04], [1.26, 1.63, 13.04], [2.85, 0.14, 14.78], [0.03, 3.03, 14.78], [3.27, 2.81, 14.78], [5.37, 5.7, 14.78], [1.26, 1.63, 16.53], [1.62, 4.52, 16.53], [0.0, 0.0, 16.82], [2.88, 2.89, 16.82], [4.5, 4.15, 17.11], [4.14, 1.26, 17.11], [2.91, 5.64, 18.85], [5.73, 2.75, 18.85], [2.49, 2.97, 18.85], [0.39, 0.08, 18.85], [4.15, 1.27, 20.66], [4.48, 4.17, 20.52], [2.88, 2.89, 20.89], [0.0, 5.75, 20.86], [1.6, 4.5, 21.14], [1.27, 1.59, 21.21], [2.84, 0.08, 22.95], [0.05, 2.97, 22.97], [3.29, 3.04, 22.92], [5.34, 5.53, 22.93], [1.37, 1.48, 24.44], [1.53, 4.41, 24.6], [5.75, 0.03, 24.84], [2.91, 2.91, 24.92], [4.48, 4.19, 25.59], [4.25, 1.36, 24.92], [2.54, 0.22, 49.37], [1.82, 3.86, 48.12], [3.96, 0.53, 47.62], [3.05, 2.35, 46.39], [5.73, 5.06, 46.56], [1.44, 0.82, 45.03], [4.41, 3.74, 44.96], [0.06, 2.43, 43.56], [2.95, 5.06, 43.56], [4.38, 0.86, 42.12], [1.5, 3.74, 42.12], [0.19, 5.19, 40.68], [2.82, 2.31, 40.68], [4.39, 3.75, 39.24], [1.5, 0.85, 39.25], [2.94, 5.32, 37.81], [0.07, 2.17, 37.81], [1.5, 3.75, 36.37], [4.38, 0.86, 36.37], [3.07, 2.3, 34.93], [5.7, 5.19, 34.93], [1.5, 0.86, 33.49], [4.39, 3.74, 33.5], [5.76, 2.35, 32.04], [2.96, 5.08, 32.07], [4.36, 0.78, 30.46], [1.46, 3.75, 30.73], [0.41, 5.28, 29.2], [2.97, 2.61, 29.13], [4.88, 3.74, 27.48], [2.45, 0.22, 28.11], [1.51, 2.3, 27.22]], "relaxed_positions_A": [[3.0, 0.22, 6.77], [5.65, 3.11, 6.78], [3.24, 2.73, 6.63], [5.4, 5.62, 6.63], [1.18, 1.71, 8.4], [1.71, 4.6, 8.4], [0.01, 0.02, 8.63], [2.87, 2.91, 8.63], [4.58, 4.08, 8.92], [4.07, 1.19, 8.92], [2.9, 5.63, 10.73], [5.74, 2.74, 10.73], [2.5, 2.99, 10.71], [0.39, 0.1, 10.71], [4.14, 1.26, 12.45], [4.5, 4.15, 12.45], [2.88, 2.89, 12.74], [0.0, 0.0, 12.74], [1.62, 4.52, 13.04], [1.26, 1.63, 13.04], [2.85, 0.14, 14.78], [0.03, 3.03, 14.78], [3.27, 2.81, 14.78], [5.37, 5.7, 14.78], [1.26, 1.63, 16.53], [1.62, 4.52, 16.53], [0.0, 0.0, 16.82], [2.88, 2.89, 16.82], [4.5, 4.15, 17.11], [4.14, 1.26, 17.11], [2.91, 5.64, 18.85], [5.73, 2.75, 18.85], [2.49, 2.97, 18.85], [0.39, 0.08, 18.85], [4.16, 1.27, 20.65], [4.48, 4.17, 20.52], [2.88, 2.89, 20.89], [0.0, 5.75, 20.87], [1.6, 4.5, 21.13], [1.28, 1.6, 21.21], [2.85, 0.08, 22.94], [0.06, 2.97, 22.97], [3.3, 3.03, 22.91], [5.34, 5.54, 22.94], [1.4, 1.48, 24.44], [1.53, 4.42, 24.6], [5.77, 0.03, 24.85], [2.92, 2.91, 24.91], [4.49, 4.2, 25.59], [4.28, 1.38, 24.93], [2.53, 0.22, 49.38], [1.81, 3.86, 48.13], [3.95, 0.53, 47.63], [3.04, 2.36, 46.4], [5.72, 5.06, 46.57], [1.42, 0.83, 45.04], [4.4, 3.75, 44.98], [0.05, 2.43, 43.57], [2.94, 5.06, 43.57], [4.37, 0.86, 42.13], [1.49, 3.75, 42.13], [0.18, 5.19, 40.69], [2.81, 2.31, 40.69], [4.38, 3.75, 39.25], [1.49, 0.86, 39.26], [2.93, 5.32, 37.82], [0.06, 2.17, 37.82], [1.49, 3.75, 36.38], [4.37, 0.86, 36.38], [3.06, 2.3, 34.94], [5.69, 5.2, 34.94], [1.49, 0.86, 33.5], [4.38, 3.74, 33.51], [5.75, 2.36, 32.05], [2.94, 5.08, 32.08], [4.35, 0.8, 30.49], [1.45, 3.75, 30.72], [0.39, 5.29, 29.2], [2.95, 2.59, 29.12], [4.86, 3.74, 27.49], [2.44, 0.2, 28.05], [1.49, 2.31, 27.22]], "largest_force_eV_per_A": 0.043}, "notes_on_the_results": {"warnings": ["MgGeAs₂'s bare levels, and so the dipole, are those of its partly filled plane, and may be far from a real surface's. So may the line-up, where the crystals hardly bond.", "The joined cell has rearranged, moving an atom of As in MgGeAs₂ by 1.7 Å, and another search could end elsewhere.", "Alone, the slab of MgGeAs₂ has rearranged, moving an atom of As by 2.3 Å. Its bare levels are that slab's, and the work is measured against it."]}, "run_times": ["structure search with the learned potential PET-MAD and D3 (82 atoms): 171 s on 16 vCPUs (AMD EPYC).", "r²SCAN+rVV10 potentials and edges of a bulk crystal in our DFT code, 2 runs (8 to 20 atoms): 6 to 13 s each on 16 vCPUs (AMD EPYC).", "HSE06 band edges of a bulk crystal in our DFT code (20 atoms): 32 s on 60 vCPUs (AMD EPYC).", "HSE06 band edges of a bulk crystal in our DFT code (8 atoms): 21 s on 16 vCPUs (AMD EPYC).", "r²SCAN+rVV10 relaxation of a slab in our DFT code, 5 runs (32 to 82 atoms): 40 to 620 s each on 16 vCPUs (AMD EPYC, Intel Xeon).", "r²SCAN+rVV10 single point of a slab in our DFT code, 5 runs (32 to 82 atoms): 25 to 200 s each on 16 vCPUs (AMD EPYC, Intel Xeon)."]}